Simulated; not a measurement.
{"property": "binding of a point defect to a dislocation", "host": "Ir", "host_structure": "fcc", "dislocation": "1/2⟨110⟩ edge dislocation", "burgers_vector": "1/2⟨110⟩, 2.71 Å long", "line": "⟨112⟩", "glide_plane": "{111}", "defect": "Si in place of Ir", "series": ["Substitutes for Ir, and its vacancy, at the 1/2⟨110⟩ edge dislocation in Ir, by defect", "Si in place of Ir at the dislocations of Ir, by dislocation", "Substitutional Si at the 1/2⟨110⟩ edge dislocation in fcc elements, by host"], "definition": "The defect's energy in the perfect crystal less that at its best place found at the core, each over the same cell without it, so that a positive value means attraction. The defect is defined by the atoms added and removed, and may take any shape.", "cell": "A periodic cell of 744 atoms, 9.4 Å long along the line, has two straight dislocations of opposite sign. Each lies 24 Å from the nearest other, and the cell was strained to cancel its mean normal stresses across the line, which leaves shear stresses of up to 1.7 GPa. Like dislocations repeat every 42 Å on a glide plane, which makes a split or spread core narrower than a lone one. One dislocation takes the defect.", "method": "Plane-wave PAW DFT in our DFT code, at 0 K, with no vibrations or spin–orbit coupling. Every run has a cutoff of 330 eV (the middle of its fade, and below the program's default for many elements), with our DFT code's larger frozen core for Ir, and Gaussian smearing of 0.25 eV. PBEsol relaxed the structures, at its own lattice. The values in r²SCAN and RPBE are single points on those, scaled to each one's own volume. Each supercell's energy follows our DFT code's search for lower electronic states, magnetic ones included. The reference is a perfect supercell of 288 atoms with the same length along the line. Forces are under 0.02 eV/Å, with the atoms over 11 Å across the line from the defect held, on a 1×1×2 k-mesh that is shifted by a quarter step. Half-shifted meshes of 2×2×7 and 3×3×7 in the two cells, run from the same moments with no new search, change PBEsol's binding by -0.05 eV, which is added to each method's value. They also decide between places within 0.08 eV.", "search": "At the core the learned potential PET-MAD made 47 relaxations, from unlike sites and from random leaps. DFT relaxed 6 structures: the lowest of those and some sites picked for their strain or bonding. The perfect crystal was searched likewise, with 1 in DFT.", "known_errors": "This kind of calculation narrowly missed its check against measurements. r²SCAN gave 9 of 13 bindings within a factor of 1.5 (median error 18%), while H in Al, N in Fe, O in Ta and Ag in Al were 36 to 70% too weak. Differences between like cases had 13 of 16 signs right, but a median error of 53%, where 50% was allowed. That covers only the hosts Al, Fe, Ni, Cu, Ag, Ta and W. In a test with embedded-atom potentials, this cell bound a vacancy 16% more strongly in Al and 26% more strongly in Cu than a cell over twice as wide. In 5 DFT repeats, a line at least half as long again changed the binding by 0.015 eV (3%) on average. In 11 random cases, a search twice as wide and from another seed changed none by over 0.03 eV (3%). On nine bindings in Al, Cu, Mo and W, eight of them in smaller cells, r²SCAN in VASP differed by 0.012 eV (2%) on average, and by at most 0.035 eV (9%). On 27 in Al, Nb and Ta it differed by 0.029 eV (4%) on average, and most for Fe, whose moments differed too: by 0.12 eV (14%) in Ta, and by 0.23 eV in Nb, where our DFT code found no binding. In 58 tests of r²SCAN, PBEsol and RPBE on small cells, these settings gave forces within 0.5% of those at 600 eV with the default cores.", "binding_energy_eV": {"PBEsol": 0.92, "r²SCAN": 0.96, "RPBE": 0.89}, "agreement": "All find attraction. They span 0.07 eV, or 8% of their mean size.", "by_place": {"about": "PBEsol's binding at each unlike place that it relaxed, on the relaxations' mesh, plus the finer meshes' change of the best place's binding. So the other rows can be 0.1 eV off.", "columns": ["x from the core's middle (Å)", "y", "the clean site's volume (% over the crystal's)", "nearest atoms", "binding (eV)"], "rows": [[-2.7, -0.9, -1.8, "11 Ir at 2.46–2.91 Å", 0.92], [3.6, -0.9, -2.1, "11 Ir at 2.47–2.89 Å", 0.85], [-4.0, -0.9, -2.1, "11 Ir at 2.47–2.87 Å", 0.83], [-3.1, 1.4, 8.3, "7 Ir at 2.39–2.87 Å", 0.79], [3.7, -3.2, -3.4, "12 Ir at 2.54–2.73 Å", 0.3], [18.2, -0.3, 0.0, "12 Ir at 2.67–2.72 Å", 0.01, "between the dislocations"]]}, "structures_in_PBEsol": {"about": "Of the main states. Atoms are given in Å from the guest, with z along the line, and at the core y normal to {111}. The crystal's nearest neighbours are 2.71 Å apart. A Löwdin charge depends on its basis, and suits only a comparison of the two places.", "clean_core": {"atoms_unlike_the_crystal's_by_common_neighbour_analysis_in_4.69_ang_of_line": {"hcp": 8, "other": 9}}, "at_the_core": {"ang_from_the_core's_middle": 2.9, "side": "the extra half-plane's (compressed)", "clean_site's_Voronoi_volume_percent_over_the_crystal's": -1.8, "nearest_atoms": "11 Ir at 2.46–2.91 Å", "ang_off_its_site": 0.11, "host_atoms_that_moved_over_0.3_bonds": 0, "Lowdin_charge_e": -0.23, "moment_added_to_the_cell_muB": 0.0, "atoms": ["Si 0.00 0.00 0.00", "Ir 2.46 0.00 0.04", "Ir -2.46 0.06 0.21", "Ir -0.55 2.10 1.18", "Ir -1.29 -0.04 -2.18", "Ir 1.18 0.03 2.31", "Ir 1.20 -2.26 -0.62", "Ir 1.25 -0.01 -2.32", "Ir -1.38 -2.25 -0.59", "Ir 1.17 2.25 -0.98", "Ir -0.09 -2.26 1.74", "Ir -1.36 -0.09 2.58", "Ir -2.09 2.27 -1.23", "Ir 2.58 2.25 1.36", "Ir -0.07 -2.27 -2.96", "Ir 2.50 -2.27 1.72", "Ir -2.69 -2.19 1.77", "Ir -0.37 2.25 -3.35"]}, "in_the_perfect_crystal": {"nearest_atoms": "12 Ir at 2.69 Å", "ang_off_its_site": 0.0, "host_atoms_that_moved_over_0.3_bonds": 0, "Lowdin_charge_e": -0.22, "moment_added_to_the_cell_muB": 0.0, "atoms": ["Si 0.00 0.00 0.00", "Ir 1.34 0.00 2.33", "Ir -1.34 0.00 -2.33", "Ir 1.34 -2.20 -0.78", "Ir -1.35 2.20 0.78", "Ir -1.35 0.00 2.33", "Ir 2.69 0.00 0.00", "Ir 1.34 0.00 -2.33", "Ir 0.00 -2.20 1.56", "Ir -1.35 -2.20 -0.78", "Ir 0.00 2.20 -1.56", "Ir 1.35 2.20 0.78", "Ir -2.69 0.00 0.00", "Ir 2.70 -2.21 1.56", "Ir -2.70 2.21 -1.56", "Ir -2.70 -2.21 1.56", "Ir 2.70 2.21 -1.56", "Ir 0.00 -2.21 -3.12", "Ir 0.00 2.21 3.12"]}}, "run_times": ["PBEsol relaxation of the host alone in the dipole's cell, with a search for lower electronic states, in our DFT code (744 atoms): 332 s on one H200.", "a search of a defect's sites and shapes, with the learned potential PET-MAD, 2 runs (288 to 744 atoms): 157 to 194 s each on 16 vCPUs (AMD EPYC, Intel Xeon).", "PBEsol relaxation of the defect in the dipole's cell, with a search for lower electronic states, in our DFT code, 5 runs (744 atoms): 291 to 371 s each on one H200.", "PBEsol relaxation of the defect in the dipole's cell, with a search for lower electronic states, in our DFT code (744 atoms): 353 s on one H100.", "PBEsol single point of the host alone in the dipole's cell, on a finer mesh, in our DFT code (744 atoms): 432 s on one H100.", "PBEsol single point of the defect in the dipole's cell, on a finer mesh, in our DFT code, 2 runs (744 atoms): 262 to 328 s each on one H200.", "r²SCAN single point of the defect in the dipole's cell, with a search for lower electronic states, in our DFT code (744 atoms): 409 s on one H200.", "r²SCAN single point of the host alone in the dipole's cell, with a search for lower electronic states, in our DFT code (744 atoms): 437 s on one H100.", "RPBE single point of the defect in the dipole's cell, with a search for lower electronic states, in our DFT code (744 atoms): 274 s on one H200.", "RPBE single point of the host alone in the dipole's cell, with a search for lower electronic states, in our DFT code (744 atoms): 259 s on one H100.", "PBEsol relaxation of the host alone in the perfect supercell, with a search for lower electronic states, in our DFT code (288 atoms): 1,248 s on 16 vCPUs (AMD EPYC).", "PBEsol relaxation of the defect in the perfect supercell, with a search for lower electronic states, in our DFT code (288 atoms): 1,783 s on 16 vCPUs (AMD EPYC).", "PBEsol single point of the host alone in the perfect supercell, on a finer mesh, in our DFT code (288 atoms): 49 s on one H200.", "PBEsol single point of the defect in the perfect supercell, on a finer mesh, in our DFT code (288 atoms): 44 s on one H200.", "r²SCAN single point of the defect in the perfect supercell, with a search for lower electronic states, in our DFT code (288 atoms): 2,685 s on 16 vCPUs (AMD EPYC).", "r²SCAN single point of the host alone in the perfect supercell, with a search for lower electronic states, in our DFT code (288 atoms): 2,017 s on 16 vCPUs (AMD EPYC).", "RPBE single point of the defect in the perfect supercell, with a search for lower electronic states, in our DFT code (288 atoms): 1,389 s on 16 vCPUs (AMD EPYC).", "RPBE single point of the host alone in the perfect supercell, with a search for lower electronic states, in our DFT code (288 atoms): 1,355 s on 16 vCPUs (AMD EPYC)."]}